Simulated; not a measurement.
{"series": "Single impacts of Ar at 50 eV on bare W(110), aimed at point 2 of an evenly scattered sequence", "what_changes": "the angle from the normal", "about": "These values are gathered from the members' own records, and the series may have further members that aren't given here. A pair of members is compared in the methods that have both. The methods disagree on it if two put it in opposite orders, each by more than any stated margin, and it's otherwise too close to tell if one is within that margin. Signs are counted likewise. A percentage is null where the mean size is within the margin. Agreement between methods doesn't show that they're right.", "quantities": [{"quantity": "the share of its energy that the projectile takes away, in %", "methods_and_checks": ["Each value is from one trajectory of a neutral atom into a slab at rest, by Born–Oppenheimer dynamics in VASP in the functional that is named. In r²SCAN this method passed our check against measured scattering and trapping of noble gases on Pt and W, which doesn't test damage or sputtering. The periodic cells are small, which can change what leaves and the damage. Such cells were tested against much larger ones with Ar, on a learned potential. Where either cell lost an atom off its top, both lost as many in about 70%. The counts of broken bonds differed by 28% of their mean. Bonds are judged by distance."], "members": [{"member": "0°", "note": "In r²SCAN: The Ar is reflected, and keeps 13.42 eV (26.8% of its energy). Nothing else leaves within 691 fs. No bond is left broken or new.", "r²SCAN": 26.8, "PBEsol": 26.6, "RPBE": 27.4}, {"member": "30°", "note": "In r²SCAN: The Ar is reflected, and keeps 20.28 eV (40.6% of its energy). Nothing else leaves within 568 fs. No bond is left broken or new.", "r²SCAN": 40.6}, {"member": "55°", "note": "In r²SCAN: The Ar is reflected, and keeps 38.83 eV (77.7% of its energy). Nothing else leaves within 169 fs. No bond is left broken or new.", "r²SCAN": 77.7}, {"member": "75°", "note": "In r²SCAN: The Ar is reflected, and keeps 49.02 eV (98.0% of its energy). Nothing else leaves within 217 fs. No bond is left broken or new. Its own record lists a doubt.", "r²SCAN": 98.0}]}, {"quantity": "the projectile's greatest depth beneath the host's highest atom, in Å", "methods_and_checks": ["Each value is from one trajectory of a neutral atom into a slab at rest, by Born–Oppenheimer dynamics in VASP in the functional that is named. In r²SCAN this method passed our check against measured scattering and trapping of noble gases on Pt and W, which doesn't test damage or sputtering."], "members": [{"member": "0°", "r²SCAN": 0.81, "PBEsol": 0.81, "RPBE": 0.84}, {"member": "30°", "r²SCAN": -0.61}, {"member": "55°", "r²SCAN": -1.17}, {"member": "75°", "note": "Its own record lists a doubt.", "r²SCAN": -1.79}]}, {"quantity": "the greatest kinetic energy of any of the slab's atoms, in eV", "methods_and_checks": ["Each value is from one trajectory of a neutral atom into a slab at rest, by Born–Oppenheimer dynamics in VASP in the functional that is named. In r²SCAN this method passed our check against measured scattering and trapping of noble gases on Pt and W, which doesn't test damage or sputtering."], "members": [{"member": "0°", "r²SCAN": 14.3, "PBEsol": 15.38, "RPBE": 14.03}, {"member": "30°", "r²SCAN": 14.54}, {"member": "55°", "r²SCAN": 5.76}, {"member": "75°", "note": "Its own record lists a doubt.", "r²SCAN": 0.29}]}, {"quantity": "the potential energy at the step with the greatest force on the projectile, in eV", "methods_and_checks": ["Single points in VASP on structures from one r²SCAN trajectory for each member, counted from the slab at rest and the projectile far away. All the methods share those structures, and what an impact leaves is partly chance, so their agreement doesn't make a jump between members a trend. No such energy has been checked against a measurement."], "members": [{"member": "0°", "r²SCAN": 33.4, "r²SCAN+rVV10": 33.12, "PBEsol": 31.74, "RPBE": 34.61}, {"member": "30°", "r²SCAN": 33.3, "r²SCAN+rVV10": 33.08, "PBEsol": 32.01, "RPBE": 34.34}, {"member": "55°", "r²SCAN": 17.42, "r²SCAN+rVV10": 17.2, "PBEsol": 16.45, "RPBE": 18.21}, {"member": "75°", "note": "Its own record lists a doubt.", "r²SCAN": 3.7, "r²SCAN+rVV10": 3.49, "PBEsol": 3.25, "RPBE": 4.36}], "agreement": {"margin": 0.2, "all methods": {"on_each_member's_sign": {"agree": 4, "disagree": 0}, "on_each_pair's_order": {"agree": 5, "disagree": 1}}, "r²SCAN+rVV10 against r²SCAN": {"on_each_member's_sign": {"agree": 4, "disagree": 0}, "on_each_pair's_order": {"agree": 5, "disagree": 0, "too_close_to_tell": 1}, "mean_difference": -0.233, "mean_absolute_difference_as_percent_of_the_mean_size": 1.1, "mean_absolute_difference_in_changes_between_members_as_percent_of_their_mean_size": 0.2}, "PBEsol against r²SCAN": {"on_each_member's_sign": {"agree": 4, "disagree": 0}, "on_each_pair's_order": {"agree": 5, "disagree": 0, "too_close_to_tell": 1}, "mean_difference": -1.09, "mean_absolute_difference_as_percent_of_the_mean_size": 5.0, "mean_absolute_difference_in_changes_between_members_as_percent_of_their_mean_size": 3.8}, "RPBE against r²SCAN": {"on_each_member's_sign": {"agree": 4, "disagree": 0}, "on_each_pair's_order": {"agree": 5, "disagree": 0, "too_close_to_tell": 1}, "mean_difference": 0.925, "mean_absolute_difference_as_percent_of_the_mean_size": 4.2, "mean_absolute_difference_in_changes_between_members_as_percent_of_their_mean_size": 1.8}}}]}